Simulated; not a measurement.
{"material": "Fm-3m Pd(110) on F-43m ScAuSn(110)", "family": "metals on semiconductors and insulators", "design": {"substrate": "ScAuSn", "film": "Pd", "fit": 1}, "method": "One abrupt interface between two stoichiometric slabs in vacuum, at 0 K, with the film strained to the substrate. Indices are on the axes of each space group's standard setting. Each crystal was relaxed beforehand in r²SCAN+rVV10 in VASP. The learned potential PET-MAD ranked its faces and endings, and with D3 chose the arrangement, and but for magnetic metals and some other magnets set the film's thinning and inner displacements and each slab's far face, which DFT holds as they are. r²SCAN+rVV10 in our DFT code (PAW, 480 eV, dipole correction) relaxed up to 6 Å on each side of the interface, and the same atoms of each slab alone, for up to three pairs of endings. The values are those of the pair with the highest work of separation less the cost of its two cuts, which is the potential's less what the bare slabs gain in DFT. Band edges are those of the unstrained bulk crystals in HSE06, plus any spin–orbit shift from r²SCAN in VASP, lined up by the atoms' potentials in each slab's middle, and followed to the interface along any field there.", "check_against_measurements": {"summary": "The barriers were compared with published measurements on 249 pairs, whatever face was measured and with a pair's two barriers related by its measured gap, and were 0.45 eV off for electrons and 0.53 for holes (root mean square), with the largest misses on wide gaps. Their differences between two substrates under one metal beat predicting none, though for electrons only narrowly without the gaps of over 5 eV, but those between two metals on one substrate didn't: they were 0.44 eV off against 0.38, though 70% of those measured at 0.2 eV or more had the right sign. The works were compared with those of 62 pairs, mostly from liquid drops on ceramics or glass and then raised by 28% (the median by which the solid metals' calculated surface energies exceed their liquids' measured surface tensions), and were 0.76 J/m² too high on average, most of all on nitrides, SiC and diamond, and their differences were worse than predicting none (1.04 against 0.54 J/m²). The dipole is unchecked. Where two metals' barriers were calculated to differ by 0.65 eV or more, the measured difference was typically a third of that, so a ranking of metals is the calculation's, and may not hold in real contacts. The 25 electron barriers that were calculated at 0.6 eV or less, with 1.5 eV or more for holes, were 0.5 eV too low on average. About a fifth of the library was added after this comparison: most of its magnets, ordered alloys and semimetals, every crystal of over 24 atoms, and those with Pr, Nd or a noble gas. Eleven electron barriers with those metals, seven of them Cr's, were then 0.77 eV off, or 0.43 without Cr on BN, which was 2.2 eV too low. Three more were stopped unfinished.", "properties": {"electron barrier": {"bar": "missed, with an error in a change of substrate of 0.63 eV, against a bar of 0.40 and 1.31 for predicting no change", "least_change_taken_as_resolved": "0.65 eV"}, "hole barrier": {"bar": "missed, with an error in a change of substrate of 0.80 eV, against a bar of 0.40 and 1.71 for predicting no change", "least_change_taken_as_resolved": "0.8 eV"}}, "failed": {"a barrier's change between two metals on one substrate": "an error of 0.44 eV, against a bar of 0.40 and 0.38 for predicting no change", "work of separation": "an error in a change of 1.04 J/m², against a bar of 0.45 and 0.54 for predicting no change"}}, "known_limit": "Against measurements of liquid metals on crystals with a gap, this method's works of separation did worse than predicting no change. They are those of ideal, clean faces, and can be many times the measured ones, above all on diamond, SiC and nitrides. Our DFT code often warns that a k-mesh, which is shifted off Γ, lacks the crystal's symmetry. For 107 bulk crystals with that warning, the HSE06 gaps were within 0.1 eV of VASP's. Its effect on the slabs is untested.", "warnings": ["Nothing tests how far the two crystals would react in time, or whether this interface could be grown. Other faces, endings or oxygen contents can give very different values."], "caution": "Some of these results are doubtful; see the notes after them.", "substrate": {"formula": "ScAuSn", "space_group": "F-43m", "lattice_lengths_A": [6.45, 6.45, 6.45], "face": "(110)", "cells_in_the_ending": 1, "outer_planes_before_relaxing": "ScAuSn, ScAuSn at 2.3 Å", "on_the_relaxed_bare_face": "each element's outermost atom lies at a depth of 0.0 Å for Sn, 0.3 Å for Sc and 0.3 Å for Au", "hse06_gap_eV": 0.16, "r2scan_rvv10_gap_without_spin_orbit_coupling_eV": 0.22, "spin_orbit_coupling_included": true, "bare_ionisation_energy_eV": 4.16, "bare_electron_affinity_eV": 4.01}, "film": {"formula": "Pd", "space_group": "Fm-3m", "lattice_lengths_A": [3.897, 3.897, 3.897], "face": "(110)", "cells_in_the_ending": 1, "outer_planes_before_relaxing": "Pd, Pd at 1.4 Å, Pd at 2.8 Å", "note": "The lattice lengths are the unstrained crystal's, and the bare levels the strained film's.", "bare_work_function_eV": 4.99}, "fit": "3 cells of Pd(110) on 1 of ScAuSn(110), with [1-1-2] along [1-10], in 29.4 Å² and 57 atoms; the film is strained by −4.5% and −4.5% in the plane and +6.3% along its normal", "values": {"electron_barrier_eV": 0.32, "hole_barrier_eV": -0.16, "work_of_separation_J_per_m2": 3.87, "shortest_distance_across_A": 2.5, "interface_dipole_eV": 0.66}, "standard_errors": {"electron_barrier_eV": 0.16, "hole_barrier_eV": 0.16, "interface_dipole_eV": 0.16}, "definitions": {"electron_barrier_eV": "The substrate's conduction edge less the Fermi level.", "hole_barrier_eV": "The Fermi level less the substrate's valence edge.", "work_of_separation_J_per_m2": "The energy to part the interface into two relaxed slabs, with the film still strained.", "shortest_distance_across_A": "The shortest distance between an atom of the substrate and one of the film.", "interface_dipole_eV": "How far joining raises the film's levels against the substrate's, from where a common vacuum level puts them.", "standard_errors": "Rough allowances for tied endings, a field in a slab, charge in r²SCAN's bands or a semimetal's gap on the k-mesh. They aren't statistical, and leave out the method's own error."}, "search": ["the learned potential PET-MAD, with D3's dispersion, relaxed 32 placings, and has a work of separation of 3.93 J/m² for this one", "ScAuSn ends, before relaxing and in one cell of its face, in ScAuSn, ScAuSn at 2.3 Å"], "other_endings": [], "bonding": "shortest distance across 2.50 Å (Pd–Sc, the film's atom first); contacts within 1.17 times their covalent radii and 0.7 Å of both atoms' shortest: Pd–Sc 17.0 per nm² at 2.50–2.97 Å, Pd–Sn 17.0 per nm² at 2.62–2.94 Å, Pd–Au 13.6 per nm² at 2.76–3.15 Å", "structure": {"cell_A": [[4.561, 0.0, 0.0], [0.0, 6.45, 0.0], [0.0, 0.0, 48.0]], "symbols": "Sc Au Sn Sc Au Sn Sc Au Sn Sc Au Sn Sc Au Sn Sc Au Sn Sc Au Sn Sc Au Sn Sc Au Sn Sc Au Sn Pd Pd Pd Pd Pd Pd Pd Pd Pd Pd Pd Pd Pd Pd Pd Pd Pd Pd Pd Pd Pd Pd Pd Pd Pd Pd Pd", "substrate_atoms": 30, "positions_from_the_learned_potential_A": [[2.28, 3.28, 7.27], [4.56, 4.96, 7.22], [2.28, 0.13, 6.94], [0.0, 0.0, 9.43], [2.28, 1.58, 9.46], [4.56, 3.2, 9.45], [2.28, 3.22, 11.73], [0.0, 4.84, 11.73], [2.28, 0.0, 11.73], [4.56, 0.0, 14.01], [2.28, 1.61, 14.01], [0.0, 3.22, 14.01], [2.28, 3.22, 16.29], [4.56, 4.84, 16.29], [2.28, 0.0, 16.29], [0.0, 0.0, 18.57], [2.28, 1.61, 18.57], [4.56, 3.22, 18.57], [2.28, 3.22, 20.85], [0.0, 4.84, 20.85], [2.28, 0.0, 20.85], [0.0, 0.0, 23.13], [2.28, 1.61, 23.13], [0.0, 3.22, 23.13], [2.25, 3.21, 25.42], [0.02, 4.82, 25.41], [2.34, 6.43, 25.36], [0.75, 6.07, 27.98], [2.55, 1.47, 27.61], [3.96, 3.65, 27.92], [0.11, 1.57, 41.06], [2.39, 1.57, 39.65], [0.11, 1.57, 38.17], [2.39, 1.57, 36.7], [0.11, 1.57, 35.25], [2.39, 1.57, 33.79], [0.12, 1.57, 32.33], [2.4, 1.57, 30.87], [0.14, 1.58, 29.44], [1.63, 3.72, 41.06], [3.91, 3.72, 39.65], [1.63, 3.72, 38.17], [3.91, 3.72, 36.7], [1.63, 3.72, 35.25], [3.91, 3.72, 33.79], [1.63, 3.72, 32.33], [3.9, 3.74, 30.89], [1.64, 3.73, 29.3], [3.15, 5.87, 41.06], [0.87, 5.87, 39.65], [3.15, 5.87, 38.17], [0.87, 5.87, 36.7], [3.15, 5.87, 35.25], [0.87, 5.87, 33.8], [3.15, 5.88, 32.35], [0.88, 5.86, 30.88], [3.15, 5.87, 29.4]], "relaxed_positions_A": [[2.28, 3.28, 7.27], [4.56, 4.96, 7.22], [2.28, 0.13, 6.94], [0.0, 0.0, 9.43], [2.28, 1.58, 9.46], [4.56, 3.2, 9.45], [2.28, 3.22, 11.73], [0.0, 4.84, 11.73], [2.28, 0.0, 11.73], [4.56, 0.0, 14.01], [2.28, 1.61, 14.01], [0.0, 3.22, 14.01], [2.28, 3.22, 16.29], [4.56, 4.84, 16.29], [2.28, 0.0, 16.29], [0.0, 0.0, 18.57], [2.28, 1.61, 18.57], [4.56, 3.22, 18.57], [2.28, 3.22, 20.85], [0.0, 4.84, 20.85], [2.28, 0.0, 20.85], [0.0, 0.0, 23.13], [2.28, 1.61, 23.13], [0.0, 3.22, 23.13], [2.26, 3.19, 25.44], [0.01, 4.8, 25.42], [2.33, 6.41, 25.34], [0.79, 6.11, 27.97], [2.71, 1.42, 27.56], [3.96, 3.69, 27.97], [0.13, 1.58, 41.12], [2.41, 1.59, 39.7], [0.13, 1.59, 38.22], [2.41, 1.59, 36.75], [0.13, 1.59, 35.31], [2.41, 1.59, 33.84], [0.14, 1.59, 32.36], [2.43, 1.59, 30.89], [0.19, 1.58, 29.45], [1.65, 3.73, 41.12], [3.93, 3.74, 39.7], [1.65, 3.74, 38.22], [3.93, 3.74, 36.75], [1.65, 3.74, 35.31], [3.94, 3.74, 33.84], [1.66, 3.74, 32.37], [3.92, 3.76, 30.91], [1.65, 3.76, 29.31], [3.17, 5.88, 41.12], [0.89, 5.89, 39.7], [3.17, 5.89, 38.22], [0.89, 5.89, 36.75], [3.17, 5.89, 35.31], [0.89, 5.89, 33.85], [3.17, 5.9, 32.39], [0.9, 5.88, 30.92], [3.16, 5.89, 29.43]], "largest_force_eV_per_A": 0.017}, "notes_on_the_results": {"warnings": ["A negative barrier's size isn't reliable, since the edges were corrected after the charge had settled, and the k-mesh misses the band's extremum. It means that there is little or no barrier, and that the other is about the gap."]}, "run_times": ["structure search with the learned potential PET-MAD and D3 (57 atoms): 124 s on 16 vCPUs (AMD EPYC).", "r²SCAN+rVV10 potentials and edges of a bulk crystal in our DFT code (3 atoms): 4 s on 16 vCPUs (AMD EPYC).", "HSE06 band edges of a bulk crystal in our DFT code (3 atoms): 10 s on 16 vCPUs (AMD EPYC).", "r²SCAN+rVV10 relaxation of a slab in our DFT code, 3 runs (27 to 57 atoms): 38 to 212 s each on 16 vCPUs (AMD EPYC).", "r²SCAN+rVV10 single point of a slab in our DFT code, 3 runs (27 to 57 atoms): 42 to 212 s each on 16 vCPUs (AMD EPYC)."]}